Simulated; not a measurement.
{"material": "Pm-3m PrMg(110) on Cmce P(010)", "family": "metals on semiconductors and insulators", "design": {"substrate": "P", "film": "PrMg", "fit": 1}, "method": "One abrupt interface between two stoichiometric slabs in vacuum, at 0 K, with the film strained to the substrate. Indices are on the axes of each space group's standard setting. Each crystal was relaxed beforehand in r²SCAN+rVV10 in VASP. The learned potential PET-MAD ranked its faces and endings, and with D3 chose the arrangement, and but for magnetic metals and some other magnets set the film's thinning and inner displacements and each slab's far face, which DFT holds as they are. r²SCAN+rVV10 in our DFT code (PAW, 480 eV, dipole correction) relaxed up to 6 Å on each side of the interface, and the same atoms of each slab alone, for up to three pairs of endings. The values are those of the pair with the highest work of separation less the cost of its two cuts, which is the potential's less what the bare slabs gain in DFT. Band edges are those of the unstrained bulk crystals in HSE06, plus any spin–orbit shift from r²SCAN in VASP, lined up by the atoms' potentials in each slab's middle, and followed to the interface along any field there.", "check_against_measurements": {"summary": "The barriers were compared with published measurements on 249 pairs, whatever face was measured and with a pair's two barriers related by its measured gap, and were 0.45 eV off for electrons and 0.53 for holes (root mean square), with the largest misses on wide gaps. Their differences between two substrates under one metal beat predicting none, though for electrons only narrowly without the gaps of over 5 eV, but those between two metals on one substrate didn't: they were 0.44 eV off against 0.38, though 70% of those measured at 0.2 eV or more had the right sign. The works were compared with those of 62 pairs, mostly from liquid drops on ceramics or glass and then raised by 28% (the median by which the solid metals' calculated surface energies exceed their liquids' measured surface tensions), and were 0.76 J/m² too high on average, most of all on nitrides, SiC and diamond, and their differences were worse than predicting none (1.04 against 0.54 J/m²). The dipole is unchecked. Where two metals' barriers were calculated to differ by 0.65 eV or more, the measured difference was typically a third of that, so a ranking of metals is the calculation's, and may not hold in real contacts. The 25 electron barriers that were calculated at 0.6 eV or less, with 1.5 eV or more for holes, were 0.5 eV too low on average. About a fifth of the library was added after this comparison: most of its magnets, ordered alloys and semimetals, every crystal of over 24 atoms, and those with Pr, Nd or a noble gas. Eleven electron barriers with those metals, seven of them Cr's, were then 0.77 eV off, or 0.43 without Cr on BN, which was 2.2 eV too low. Three more were stopped unfinished.", "properties": {"electron barrier": {"bar": "missed, with an error in a change of substrate of 0.63 eV, against a bar of 0.40 and 1.31 for predicting no change", "least_change_taken_as_resolved": "0.65 eV"}, "hole barrier": {"bar": "missed, with an error in a change of substrate of 0.80 eV, against a bar of 0.40 and 1.71 for predicting no change", "least_change_taken_as_resolved": "0.8 eV"}}, "failed": {"a barrier's change between two metals on one substrate": "an error of 0.44 eV, against a bar of 0.40 and 0.38 for predicting no change", "work of separation": "an error in a change of 1.04 J/m², against a bar of 0.45 and 0.54 for predicting no change"}}, "known_limit": "Against measurements of liquid metals on crystals with a gap, this method's works of separation did worse than predicting no change. They are those of ideal, clean faces, and can be many times the measured ones, above all on diamond, SiC and nitrides. Our DFT code often warns that a k-mesh, which is shifted off Γ, lacks the crystal's symmetry. For 107 bulk crystals with that warning, the HSE06 gaps were within 0.1 eV of VASP's. Its effect on the slabs is untested.", "warnings": ["The 4f electrons of Pr are held in the core, as for a trivalent atom, by pslibrary's PAW files with an added f projector that was set by agreement with VASP.", "Nothing tests how far the two crystals would react in time, or whether this interface could be grown. Other faces, endings or oxygen contents can give very different values."], "caution": "Some of these results are doubtful; see the notes after them.", "substrate": {"formula": "P", "space_group": "Cmce", "lattice_lengths_A": [3.287, 10.659, 4.484], "face": "(010)", "cells_in_the_ending": 1, "outer_planes_before_relaxing": "P₂, P₂ at 2.1 Å", "hse06_gap_eV": 0.39, "r2scan_rvv10_gap_without_spin_orbit_coupling_eV": 0.01, "spin_orbit_coupling_included": false, "bare_ionisation_energy_eV": 4.66, "bare_electron_affinity_eV": 4.27}, "film": {"formula": "PrMg", "space_group": "Pm-3m", "lattice_lengths_A": [3.909, 3.909, 3.909], "face": "(110)", "cells_in_the_ending": 1, "outer_planes_before_relaxing": "PrMg, PrMg at 2.8 Å", "on_the_relaxed_bare_face": "each element's outermost atom lies at a depth of 0.0 Å for Mg and 0.2 Å for Pr", "note": "The lattice lengths are the unstrained crystal's, and the bare levels the strained film's.", "bare_work_function_eV": 3.5}, "fit": "2 cells of PrMg(110) on 3 of P(010), with [1-10] along [10-1], in 44.2 Å² and 80 atoms; the film is strained by +3.0% and −0.7% in the plane and −0.9% along its normal", "values": {"electron_barrier_eV": 0.26, "hole_barrier_eV": 0.13, "work_of_separation_J_per_m2": 1.43, "shortest_distance_across_A": 2.69, "interface_dipole_eV": -1.03}, "standard_errors": {"electron_barrier_eV": 0.2, "hole_barrier_eV": 0.2, "interface_dipole_eV": 0.2}, "definitions": {"electron_barrier_eV": "The substrate's conduction edge less the Fermi level.", "hole_barrier_eV": "The Fermi level less the substrate's valence edge.", "work_of_separation_J_per_m2": "The energy to part the interface into two relaxed slabs, with the film still strained.", "shortest_distance_across_A": "The shortest distance between an atom of the substrate and one of the film.", "interface_dipole_eV": "How far joining raises the film's levels against the substrate's, from where a common vacuum level puts them.", "standard_errors": "Rough allowances for tied endings, a field in a slab, charge in r²SCAN's bands or a semimetal's gap on the k-mesh. They aren't statistical, and leave out the method's own error."}, "search": ["the learned potential PET-MAD, with D3's dispersion, relaxed 32 placings, and has a work of separation of 1.50 J/m² for this one", "P ends, before relaxing and in one cell of its face, in P₂, P₂ at 2.1 Å", "PrMg ends, before relaxing and in one cell of its face, in PrMg, PrMg at 2.8 Å", "the potential has no spin, and was given La in place of Pr"], "other_endings": [], "bonding": "shortest distance across 2.69 Å (Mg–P, the film's atom first); contacts within 1.17 times their covalent radii and 0.7 Å of both atoms' shortest: Mg–P 2.3 per nm² at 2.69 Å, Pr–P 13.6 per nm² at 2.82–3.23 Å", "structure": {"cell_A": [[3.287, 4.484, 0.0], [-6.574, 4.484, 0.0], [0.0, 0.0, 50.4]], "symbols": "P P P P P P P P P P P P P P P P P P P P P P P P P P P P P P P P P P P P P P P P P P P P P P P P P P P P P P P P P P P P Pr Mg Pr Mg Pr Mg Pr Mg Pr Mg Pr Mg Pr Mg Pr Mg Pr Mg Pr Mg", "substrate_atoms": 60, "positions_from_the_learned_potential_A": [[-1.65, 6.38, 6.72], [-3.3, 4.92, 6.72], [-1.65, 7.16, 8.81], [-3.3, 8.62, 8.81], [-3.29, 6.34, 12.03], [-1.64, 4.87, 12.03], [-3.29, 7.11, 14.14], [-4.93, 4.1, 14.14], [-1.64, 6.34, 17.36], [-3.29, 4.87, 17.36], [-1.64, 7.11, 19.47], [-3.29, 8.58, 19.47], [-3.29, 6.34, 22.69], [-1.64, 4.87, 22.69], [-3.29, 7.11, 24.8], [-4.93, 4.1, 24.8], [-1.59, 6.1, 27.84], [-3.25, 4.66, 27.97], [-1.59, 6.89, 29.97], [-3.28, 8.27, 30.18], [-4.94, 6.38, 6.72], [-0.01, 0.44, 6.72], [1.64, 2.67, 8.81], [-0.01, 4.14, 8.81], [-0.0, 1.85, 12.03], [-4.93, 4.87, 12.03], [0.0, 2.63, 14.14], [1.64, 4.1, 14.14], [-4.93, 6.34, 17.36], [-0.0, 0.39, 17.36], [1.64, 2.63, 19.47], [0.0, 4.1, 19.47], [-0.0, 1.85, 22.69], [-4.93, 4.87, 22.69], [0.0, 2.63, 24.8], [1.64, 4.1, 24.8], [-4.94, 6.06, 28.01], [-0.02, 0.15, 27.98], [1.65, 2.27, 30.18], [-0.03, 3.82, 30.21], [-1.65, 1.89, 6.72], [-0.01, 4.92, 6.72], [-1.65, 2.67, 8.81], [-3.3, 4.14, 8.81], [-0.0, 6.34, 12.03], [1.64, 4.87, 12.03], [-3.29, 2.63, 14.14], [-1.64, 4.1, 14.14], [-1.64, 1.85, 17.36], [-0.0, 4.87, 17.36], [-1.64, 2.63, 19.47], [-3.29, 4.1, 19.47], [-0.0, 6.34, 22.69], [1.64, 4.87, 22.69], [-3.29, 2.63, 24.8], [-1.64, 4.1, 24.8], [-1.64, 1.59, 27.96], [0.03, 4.62, 27.98], [-1.66, 2.34, 30.17], [-3.23, 3.9, 30.15], [1.62, 3.18, 43.68], [-1.67, 2.07, 43.68], [-0.02, 0.95, 40.98], [-0.02, 4.31, 41.0], [1.61, 3.18, 38.19], [-1.67, 2.06, 38.19], [-0.03, 0.9, 35.49], [-0.19, 4.29, 35.41], [1.73, 3.36, 32.9], [-1.48, 2.1, 32.84], [-1.67, 5.43, 43.68], [-4.96, 4.31, 43.68], [-3.31, 3.19, 40.98], [-3.31, 6.55, 41.0], [-1.67, 5.42, 38.19], [-4.96, 4.3, 38.19], [-3.43, 3.14, 35.34], [-3.27, 6.42, 35.43], [-1.64, 5.39, 32.46], [-5.02, 4.52, 32.49]], "relaxed_positions_A": [[-1.65, 6.38, 6.72], [-3.3, 4.92, 6.72], [-1.65, 7.16, 8.81], [-3.3, 8.62, 8.81], [-3.29, 6.34, 12.03], [-1.64, 4.87, 12.03], [-3.29, 7.11, 14.14], [-4.93, 4.1, 14.14], [-1.64, 6.34, 17.36], [-3.29, 4.87, 17.36], [-1.64, 7.11, 19.47], [-3.29, 8.58, 19.47], [-3.29, 6.34, 22.69], [-1.64, 4.87, 22.69], [-3.29, 7.11, 24.8], [-4.93, 4.1, 24.8], [-1.61, 6.21, 28.0], [-3.25, 4.72, 28.05], [-1.62, 6.9, 30.19], [-3.29, 8.33, 30.23], [-4.94, 6.38, 6.72], [-0.01, 0.44, 6.72], [1.64, 2.67, 8.81], [-0.01, 4.14, 8.81], [0.0, 1.85, 12.03], [-4.93, 4.87, 12.03], [0.0, 2.63, 14.14], [1.64, 4.1, 14.14], [-4.93, 6.34, 17.36], [0.0, 0.39, 17.36], [1.64, 2.63, 19.47], [0.0, 4.1, 19.47], [0.0, 1.85, 22.69], [-4.93, 4.87, 22.69], [0.0, 2.63, 24.8], [1.64, 4.1, 24.8], [-4.94, 6.16, 28.01], [-0.01, 0.21, 28.0], [1.63, 2.36, 30.16], [-0.05, 3.92, 30.22], [-1.65, 1.89, 6.72], [-0.01, 4.92, 6.72], [-1.65, 2.67, 8.81], [-3.3, 4.14, 8.81], [0.0, 6.34, 12.03], [1.64, 4.87, 12.03], [-3.29, 2.63, 14.14], [-1.64, 4.1, 14.14], [-1.64, 1.85, 17.36], [0.0, 4.87, 17.36], [-1.64, 2.63, 19.47], [-3.29, 4.1, 19.47], [0.0, 6.34, 22.69], [1.64, 4.87, 22.69], [-3.29, 2.63, 24.8], [-1.64, 4.1, 24.8], [-1.63, 1.69, 27.95], [-0.0, 4.73, 28.03], [-1.64, 2.4, 30.15], [-3.23, 3.96, 30.2], [1.64, 3.13, 43.7], [-1.65, 2.02, 43.69], [-0.0, 0.9, 40.99], [-0.0, 4.26, 41.01], [1.63, 3.13, 38.21], [-1.65, 2.01, 38.21], [-0.01, 0.88, 35.51], [-0.1, 4.27, 35.45], [1.59, 3.1, 32.88], [-1.65, 1.9, 32.79], [-1.65, 5.38, 43.7], [-4.94, 4.26, 43.69], [-3.29, 3.14, 40.99], [-3.29, 6.5, 41.01], [-1.65, 5.37, 38.21], [-4.94, 4.25, 38.21], [-3.34, 3.11, 35.44], [-3.23, 6.45, 35.44], [-1.71, 5.2, 32.48], [-5.07, 4.17, 32.7]], "largest_force_eV_per_A": 0.051}, "notes_on_the_results": {"warnings": ["r²SCAN all but closes P's gap, so its edges are less sure.", "The Fermi level has reached r²SCAN's own valence band, whose carriers hold it back, so the barriers are less sure. The edges are read just behind the relaxed atoms."]}, "run_times": ["structure search with the learned potential PET-MAD and D3 (80 atoms): 137 s on 16 vCPUs (AMD EPYC).", "r²SCAN+rVV10 potentials and edges of a bulk crystal in our DFT code (4 atoms): 6 s on 16 vCPUs (AMD EPYC).", "HSE06 band edges of a bulk crystal in our DFT code (4 atoms): 7 s on 16 vCPUs (AMD EPYC).", "r²SCAN+rVV10 relaxation of a slab in our DFT code, 2 runs (60 to 80 atoms): 46 to 196 s each on 16 vCPUs (AMD EPYC).", "r²SCAN+rVV10 single point of a slab in our DFT code, 2 runs (60 to 80 atoms): 66 to 88 s each on 16 vCPUs (AMD EPYC, Intel Xeon).", "r²SCAN+rVV10 relaxation of a slab in our DFT code (20 atoms): 42 s on 16 vCPUs (Intel Xeon).", "r²SCAN+rVV10 single point of a slab in our DFT code (20 atoms): 38 s on 16 vCPUs (AMD EPYC)."]}